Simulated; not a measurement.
{"series": "The clean faces of Pt2Si in I4/mmm (139)", "what_changes": "the face and its ending", "about": "These values are gathered from the members' own records, and the series may have further members that aren't given here. A pair of members is compared in the methods that have both. The methods disagree on it if two put it in opposite orders, each by more than any stated margin, and it's otherwise too close to tell if one is within that margin. Signs are counted likewise. A percentage is null where the mean size is within the margin. Agreement between methods doesn't show that they're right.", "quantities": [{"quantity": "the surface energy, in J/m²", "methods_and_checks": ["Plane-wave PAW DFT, with no Hubbard U or spin–orbit coupling. rev-vdW-DF2 made the structures, and the other functionals are single points on those. Each energy had a search for lower electronic states, and is extrapolated to no smearing. optB88-vdW is close kin to rev-vdW-DF2, so their agreement shows little, and RPBE has no dispersion, which leaves layered and molecular crystals strained or unbound. Each slab is at least 12 Å thick, with the same ending on both sides and its middle held, and was shaken and relaxed in the face's smallest cell, so no larger reconstruction was searched. optB88-vdW and RPBE have spin on a slab only where rev-vdW-DF2 found a moment. Only up to nine faces with the smallest cells were tried, and none whose two sides can't be alike. Surface energies are at the middle of the range of chemical potentials, whose limits are where the film lies beside its neighbours among the solids that were calculated, by each functional's static energies. The indices are those of a cell with sides of 3.955, 3.955 and 6.008 Å. These surface energies and work functions haven't been checked against measurements."], "members": [{"member": "(101), ending 1, whose outer planes as cut, with their depths in Å, are Pt 0.0; Si 0.8; Pt 1.7; Pt 3.3", "rev-vdW-DF2": 1.49, "r²SCAN+rVV10": 1.7, "optB88-vdW": 1.41, "RPBE": 1.08}, {"member": "(112), whose outer planes as cut, with their depths in Å, are Pt2Si 0.0; Pt2Si 2.0; Pt2Si 4.1; Pt2Si 6.1", "rev-vdW-DF2": 1.6, "r²SCAN+rVV10": 1.83, "optB88-vdW": 1.5, "RPBE": 1.16}, {"member": "(213), ending 1, whose outer planes as cut, with their depths in Å, are Pt 0.0; Si 0.3; Pt 0.7; Pt 1.3", "rev-vdW-DF2": 1.62, "r²SCAN+rVV10": 1.84, "optB88-vdW": 1.52, "RPBE": 1.18}, {"member": "(301), ending 1, whose outer planes as cut, with their depths in Å, are Pt 0.0; Si 0.3; Pt 0.6; Pt 1.3", "rev-vdW-DF2": 1.72, "r²SCAN+rVV10": 1.98, "optB88-vdW": 1.6, "RPBE": 1.24}, {"member": "(100), whose outer planes as cut, with their depths in Å, are Pt2Si 0.0; Pt2Si 2.0; Pt2Si 4.0; Pt2Si 5.9", "rev-vdW-DF2": 1.76, "r²SCAN+rVV10": 2.04, "optB88-vdW": 1.64, "RPBE": 1.28}, {"member": "(213), ending 2, whose outer planes as cut, with their depths in Å, are Si 0.0; Pt 0.3; Pt 1.0; Si 1.3", "rev-vdW-DF2": 1.76, "r²SCAN+rVV10": 2.02, "optB88-vdW": 1.63, "RPBE": 1.35}, {"member": "(001), ending 1, whose outer planes as cut, with their depths in Å, are Si 0.0; Pt2 1.5; Si 3.0; Pt2 4.5", "rev-vdW-DF2": 1.8, "r²SCAN+rVV10": 2.11, "optB88-vdW": 1.67, "RPBE": 1.47}, {"member": "(103), ending 2, whose outer planes as cut, with their depths in Å, are Si 0.0; Pt 0.4; Pt 1.3; Si 1.8", "rev-vdW-DF2": 1.83, "r²SCAN+rVV10": 2.1, "optB88-vdW": 1.72, "RPBE": 1.46}, {"member": "(103), ending 1, whose outer planes as cut, with their depths in Å, are Pt 0.0; Si 0.4; Pt 0.9; Pt 1.8", "rev-vdW-DF2": 1.86, "r²SCAN+rVV10": 2.15, "optB88-vdW": 1.72, "RPBE": 1.4}, {"member": "(301), ending 2, whose outer planes as cut, with their depths in Å, are Si 0.0; Pt 0.3; Pt 1.0; Si 1.3", "rev-vdW-DF2": 1.86, "r²SCAN+rVV10": 2.15, "optB88-vdW": 1.72, "RPBE": 1.43}, {"member": "(211), ending 2, whose outer planes as cut, with their depths in Å, are Si 0.0; Pt 0.4; Pt 1.3; Si 1.7", "rev-vdW-DF2": 1.87, "r²SCAN+rVV10": 2.14, "optB88-vdW": 1.75, "RPBE": 1.47}, {"member": "(101), ending 2, whose outer planes as cut, with their depths in Å, are Si 0.0; Pt 0.8; Pt 2.5; Si 3.3", "rev-vdW-DF2": 1.89, "r²SCAN+rVV10": 2.19, "optB88-vdW": 1.73, "RPBE": 1.54}, {"member": "(110), ending 1, whose outer planes as cut, with their depths in Å, are Si 0.0; Pt2 1.4; Si 2.8; Pt2 4.2", "rev-vdW-DF2": 1.89, "r²SCAN+rVV10": 2.19, "optB88-vdW": 1.77, "RPBE": 1.55}, {"member": "(103), ending 3, whose outer planes as cut, with their depths in Å, are Pt 0.0; Pt 0.9; Si 1.3; Pt 1.8", "rev-vdW-DF2": 1.94, "r²SCAN+rVV10": 2.23, "optB88-vdW": 1.81, "RPBE": 1.46}, {"member": "(001), ending 2, whose outer planes as cut, with their depths in Å, are Pt2 0.0; Si 1.5; Pt2 3.0; Si 4.5", "rev-vdW-DF2": 1.99, "r²SCAN+rVV10": 2.3, "optB88-vdW": 1.85, "RPBE": 1.5}, {"member": "(211), ending 1, whose outer planes as cut, with their depths in Å, are Pt 0.0; Si 0.4; Pt 0.8; Pt 1.7", "rev-vdW-DF2": 2.01, "r²SCAN+rVV10": 2.34, "optB88-vdW": 1.86, "RPBE": 1.52}, {"member": "(211), ending 3, whose outer planes as cut, with their depths in Å, are Pt 0.0; Pt 0.8; Si 1.3; Pt 1.7", "rev-vdW-DF2": 2.04, "r²SCAN+rVV10": 2.37, "optB88-vdW": 1.9, "RPBE": 1.55}, {"member": "(213), ending 3, whose outer planes as cut, with their depths in Å, are Pt 0.0; Pt 0.7; Si 1.0; Pt 1.3", "rev-vdW-DF2": 2.05, "r²SCAN+rVV10": 2.34, "optB88-vdW": 1.92, "RPBE": 1.56}, {"member": "(301), ending 3, whose outer planes as cut, with their depths in Å, are Pt 0.0; Pt 0.6; Si 1.0; Pt 1.3", "rev-vdW-DF2": 2.14, "r²SCAN+rVV10": 2.46, "optB88-vdW": 1.99, "RPBE": 1.61}, {"member": "(110), ending 2, whose outer planes as cut, with their depths in Å, are Pt2 0.0; Si 1.4; Pt2 2.8; Si 4.2", "rev-vdW-DF2": 2.26, "r²SCAN+rVV10": 2.64, "optB88-vdW": 2.09, "RPBE": 1.7}, {"member": "(101), ending 3, whose outer planes as cut, with their depths in Å, are Pt 0.0; Pt 1.7; Si 2.5; Pt 3.3", "rev-vdW-DF2": 2.66, "r²SCAN+rVV10": 3.02, "optB88-vdW": 2.5, "RPBE": 2.08}], "agreement": {"margin": 0.03, "all methods": {"on_each_member's_sign": {"agree": 21, "disagree": 0}, "on_each_pair's_order": {"agree": 168, "disagree": 7, "too_close_to_tell": 35}}, "r²SCAN+rVV10 against rev-vdW-DF2": {"on_each_member's_sign": {"agree": 21, "disagree": 0}, "on_each_pair's_order": {"agree": 190, "disagree": 0, "too_close_to_tell": 20}, "mean_difference": 0.29, "mean_absolute_difference_as_percent_of_the_mean_size": 15.2, "mean_absolute_difference_in_changes_between_members_as_percent_of_their_mean_size": 17.9}, "optB88-vdW against rev-vdW-DF2": {"on_each_member's_sign": {"agree": 21, "disagree": 0}, "on_each_pair's_order": {"agree": 188, "disagree": 0, "too_close_to_tell": 22}, "mean_difference": -0.13, "mean_absolute_difference_as_percent_of_the_mean_size": 6.8, "mean_absolute_difference_in_changes_between_members_as_percent_of_their_mean_size": 9.4}, "RPBE against rev-vdW-DF2": {"on_each_member's_sign": {"agree": 21, "disagree": 0}, "on_each_pair's_order": {"agree": 172, "disagree": 6, "too_close_to_tell": 32}, "mean_difference": -0.45, "mean_absolute_difference_as_percent_of_the_mean_size": 23.6, "mean_absolute_difference_in_changes_between_members_as_percent_of_their_mean_size": 29.4}}}]}